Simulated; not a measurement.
{"material": "P6₃/mmc MoS₂(0001) on C2/c Nb₂O₅(100)", "family": "junctions of semiconductors and insulators", "design": {"substrate": "Nb2O5", "film": "MoS2", "fit": 1}, "method": "One abrupt interface between two stoichiometric slabs in vacuum, at 0 K, with the film strained to the substrate. Indices are on the axes of each space group's standard setting. Each crystal was relaxed beforehand in r²SCAN+rVV10 in VASP. The learned potential PET-MAD ranked its faces and endings, and with D3 chose the arrangement, and but for magnetic metals and some other magnets set the film's thinning and inner displacements and each slab's far face, which DFT holds as they are. r²SCAN+rVV10 in our DFT code (PAW, 480 eV, dipole correction) relaxed up to 6 Å on each side of the interface, and the same atoms of each slab alone, for up to three pairs of endings. The values are those of the pair with the highest work of separation less the cost of its two cuts, which is the potential's less what the bare slabs gain in DFT. Band edges are those of the unstrained bulk crystals in HSE06, plus any spin–orbit shift from r²SCAN in VASP, lined up by the atoms' potentials in each slab's middle, and followed to the interface along any field there.", "check_against_measurements": {"summary": "The valence offsets were compared with published measurements on 103 pairs, whatever face was measured, and the conduction offsets on 40, many of them derived from measured gaps. They were 0.91 and 0.93 eV off (root mean square). Half of the valence offsets were within 0.38 eV, but 19 missed by over 1 eV, and the worst by 3.9 eV. Sorted afterwards, those with a face that is said to be made neutral by a partly filled plane, or with a warning of a field, did no better than predicting no change, and those with a gap of over 6 eV were about 1.2 eV off. The work and the dipole are unchecked. About a fifth of the library was added after this comparison: most of its magnets, ordered alloys and semimetals, every crystal of over 24 atoms, and those with Pr, Nd or a noble gas.", "properties": {"valence offset": {"bar": "missed, with a mean error in a change of 0.92 eV, against a bar of 0.35 and 1.76 for predicting no change", "least_change_taken_as_resolved": "0.95 eV"}, "conduction offset": {"bar": "missed, with a mean error in a change of 0.70 eV, against a bar of 0.35 and 1.42 for predicting no change", "least_change_taken_as_resolved": "0.95 eV"}}}, "known_limit": "Our DFT code often warns that a k-mesh, which is shifted off Γ, lacks the crystal's symmetry. For 107 bulk crystals with that warning, the HSE06 gaps were within 0.1 eV of VASP's. Its effect on the slabs is untested.", "warnings": ["Nothing tests how far the two crystals would react in time, or whether this interface could be grown. Other faces, endings or oxygen contents can give very different values."], "caution": "Some of these results are doubtful; see the notes after them.", "substrate": {"formula": "Nb2O5", "space_group": "C2/c", "lattice_lengths_A": [12.77, 4.868, 5.545], "face": "(100)", "cells_in_the_ending": 1, "outer_planes_before_relaxing": "O₂, Nb₂ at 0.8 Å, O₂ at 1.2 Å, O₂ at 2.5 Å", "on_the_relaxed_bare_face": "each element's outermost atom lies at a depth of 0.0 Å for O and 0.8 Å for Nb", "hse06_gap_eV": 4.11, "r2scan_rvv10_gap_without_spin_orbit_coupling_eV": 3.09, "spin_orbit_coupling_included": true, "bare_ionisation_energy_eV": 8.83, "bare_electron_affinity_eV": 4.72}, "film": {"formula": "MoS2", "space_group": "P6_3/mmc", "lattice_lengths_A": [3.175, 3.175, 12.402], "face": "(0001)", "cells_in_the_ending": 1, "outer_planes_before_relaxing": "S, Mo at 1.6 Å", "on_the_relaxed_bare_face": "each element's outermost atom lies at a depth of 0.0 Å for S and 1.5 Å for Mo", "note": "The lattice lengths are the unstrained crystal's, and the bare levels the strained film's.", "hse06_gap_eV": 1.45, "r2scan_rvv10_gap_without_spin_orbit_coupling_eV": 1.01, "spin_orbit_coupling_included": true, "bare_ionisation_energy_eV": 5.81, "bare_electron_affinity_eV": 4.36}, "fit": "6 cells of MoS₂(0001) on 2 of Nb₂O₅(100), with [1-100] along [001], in 54.0 Å² and 156 atoms; the film is strained by +2.2% and +0.8% in the plane and −0.2% along its normal", "values": {"valence_offset_eV": 2.72, "conduction_offset_eV": 0.06, "work_of_separation_J_per_m2": 0.39, "shortest_distance_across_A": 2.98, "interface_dipole_eV": -0.3, "alignment": "between types I and II, as the two conduction edges are nearly level"}, "standard_errors": {}, "definitions": {"valence_offset_eV": "The film's valence edge less the substrate's.", "conduction_offset_eV": "The film's conduction edge less the substrate's.", "work_of_separation_J_per_m2": "The energy to part the interface into two relaxed slabs, with the film still strained.", "shortest_distance_across_A": "The shortest distance between an atom of the substrate and one of the film.", "interface_dipole_eV": "How far joining raises the film's levels against the substrate's, from where a common vacuum level puts them."}, "search": ["the learned potential PET-MAD, with D3's dispersion, relaxed 32 placings, and has a work of separation of 0.46 J/m² for this one", "Nb₂O₅ ends, before relaxing and in one cell of its face, in O₂, Nb₂ at 0.8 Å, O₂ at 1.2 Å, O₂ at 2.5 Å", "MoS₂ ends, before relaxing and in one cell of its face, in S, Mo at 1.6 Å"], "other_endings": [], "bonding": "shortest distance across 2.98 Å (S–O, the film's atom first); contacts within 1.17 times their covalent radii and 0.7 Å of both atoms' shortest: none", "structure": {"cell_A": [[0.0, 5.545, 0.0], [-9.736, 0.0, 0.0], [0.0, 0.0, 56.0]], "symbols": "O O Nb Nb O O O O O O Nb Nb O O O O Nb Nb O O O O O O Nb Nb O O O O Nb Nb O O O O O O Nb Nb O O O O Nb Nb O O O O O O Nb Nb O O O O Nb Nb O O O O O O Nb Nb O O O O Nb Nb O O O O O O Nb Nb O O S Mo S S Mo S S Mo S S Mo S S Mo S S Mo S S Mo S S Mo S S Mo S S Mo S S Mo S S Mo S S Mo S S Mo S S Mo S S Mo S S Mo S S Mo S S Mo S S Mo S S Mo S S Mo S S Mo S S Mo S", "substrate_atoms": 84, "positions_from_the_learned_potential_A": [[-4.73, 5.12, 7.23], [-0.14, 2.35, 7.22], [-3.79, 3.54, 8.02], [-1.09, 0.77, 8.03], [-2.54, 2.12, 8.01], [-2.33, 4.9, 8.01], [-0.51, 0.87, 9.82], [-4.36, 3.64, 9.82], [-2.15, 2.78, 11.15], [-2.72, 0.01, 11.15], [-1.18, 1.32, 11.55], [-3.68, 4.09, 11.55], [-0.35, 4.97, 12.36], [-4.52, 2.2, 12.36], [-2.08, 1.14, 13.45], [-2.79, 3.91, 13.45], [-1.26, 4.81, 14.27], [-3.61, 2.03, 14.27], [-0.28, 3.34, 14.65], [-4.59, 0.57, 14.65], [-2.92, 2.5, 15.99], [-1.95, 5.27, 15.99], [-4.59, 4.43, 17.33], [-0.28, 1.66, 17.33], [-3.61, 2.97, 17.71], [-1.26, 0.19, 17.71], [-2.79, 1.09, 18.52], [-2.08, 3.86, 18.52], [-4.52, 2.8, 19.62], [-0.35, 0.03, 19.62], [-3.68, 0.91, 20.42], [-1.19, 3.68, 20.42], [-2.72, 4.99, 20.83], [-2.15, 2.22, 20.83], [-0.52, 4.13, 22.17], [-4.36, 1.37, 22.16], [-2.3, 0.15, 23.93], [-2.57, 2.92, 23.98], [-1.09, 4.26, 23.94], [-3.79, 1.48, 23.94], [-0.16, 2.64, 24.75], [-4.67, 5.39, 24.73], [-9.59, 5.12, 7.23], [-5.01, 2.35, 7.22], [-8.66, 3.54, 8.02], [-5.95, 0.77, 8.03], [-7.41, 2.12, 8.01], [-7.2, 4.9, 8.01], [-5.38, 0.87, 9.82], [-9.22, 3.64, 9.82], [-7.02, 2.78, 11.15], [-7.58, 0.01, 11.15], [-6.05, 1.32, 11.55], [-8.55, 4.09, 11.55], [-5.22, 4.97, 12.36], [-9.38, 2.2, 12.36], [-6.95, 1.14, 13.45], [-7.65, 3.91, 13.45], [-6.13, 4.81, 14.27], [-8.48, 2.03, 14.27], [-5.14, 3.34, 14.65], [-9.46, 0.57, 14.65], [-7.79, 2.5, 15.99], [-6.82, 5.27, 15.99], [-9.46, 4.43, 17.33], [-5.14, 1.66, 17.33], [-8.48, 2.97, 17.71], [-6.13, 0.19, 17.71], [-7.65, 1.09, 18.52], [-6.95, 3.86, 18.52], [-9.39, 2.8, 19.62], [-5.22, 0.03, 19.62], [-8.55, 0.91, 20.42], [-6.06, 3.68, 20.42], [-7.59, 4.99, 20.82], [-7.02, 2.22, 20.83], [-5.39, 4.15, 22.16], [-9.22, 1.36, 22.17], [-7.17, 0.15, 23.99], [-7.44, 2.93, 23.94], [-5.95, 4.25, 23.95], [-8.64, 1.48, 23.95], [-5.07, 2.61, 24.72], [-9.58, 5.42, 24.75], [-4.1, 5.07, 48.78], [-2.48, 0.45, 47.23], [-4.1, 5.07, 45.69], [-2.48, 0.46, 42.65], [-4.1, 5.08, 41.1], [-2.48, 0.46, 39.56], [-4.1, 5.08, 36.46], [-2.48, 0.46, 34.92], [-4.1, 5.08, 33.37], [-2.48, 4.15, 30.39], [-4.1, 3.23, 28.83], [-2.46, 4.16, 27.29], [-7.35, 5.07, 48.78], [-5.73, 0.45, 47.23], [-7.35, 5.07, 45.69], [-5.72, 0.46, 42.65], [-7.35, 5.08, 41.1], [-5.72, 0.46, 39.56], [-7.35, 5.08, 36.46], [-5.72, 0.46, 34.92], [-7.35, 5.08, 33.37], [-5.72, 4.16, 30.38], [-7.35, 3.23, 28.86], [-5.74, 4.15, 27.31], [-5.73, 2.3, 48.78], [-4.1, 3.22, 47.23], [-5.73, 2.3, 45.69], [-4.1, 3.23, 42.65], [-5.72, 2.31, 41.1], [-4.1, 3.23, 39.56], [-5.72, 2.31, 36.46], [-4.1, 3.23, 34.92], [-5.72, 2.31, 33.37], [-4.1, 1.39, 30.38], [-5.72, 0.46, 28.83], [-4.08, 1.38, 27.31], [-0.86, 5.07, 48.78], [-8.97, 0.45, 47.23], [-0.86, 5.07, 45.69], [-8.97, 0.46, 42.65], [-0.86, 5.08, 41.1], [-8.97, 0.46, 39.56], [-0.86, 5.08, 36.46], [-8.97, 0.46, 34.92], [-0.86, 5.08, 33.37], [-8.97, 4.15, 30.4], [-0.85, 3.23, 28.86], [-8.96, 4.15, 27.33], [-8.97, 2.3, 48.78], [-7.35, 3.22, 47.23], [-8.97, 2.3, 45.69], [-7.35, 3.23, 42.65], [-8.97, 2.31, 41.1], [-7.35, 3.23, 39.56], [-8.97, 2.31, 36.46], [-7.35, 3.23, 34.92], [-8.97, 2.31, 33.37], [-7.34, 1.38, 30.38], [-8.97, 0.45, 28.86], [-7.36, 1.39, 27.29], [-2.48, 2.3, 48.78], [-0.86, 3.22, 47.23], [-2.48, 2.3, 45.69], [-0.86, 3.23, 42.65], [-2.48, 2.31, 41.1], [-0.86, 3.23, 39.56], [-2.48, 2.31, 36.46], [-0.86, 3.23, 34.92], [-2.48, 2.31, 33.37], [-0.86, 1.38, 30.4], [-2.47, 0.46, 28.86], [-0.86, 1.37, 27.32]], "relaxed_positions_A": [[-4.73, 5.12, 7.23], [-0.14, 2.35, 7.22], [-3.79, 3.54, 8.02], [-1.09, 0.77, 8.03], [-2.54, 2.12, 8.01], [-2.33, 4.9, 8.01], [-0.51, 0.87, 9.82], [-4.36, 3.64, 9.82], [-2.15, 2.78, 11.15], [-2.72, 0.01, 11.15], [-1.18, 1.32, 11.55], [-3.68, 4.09, 11.55], [-0.35, 4.97, 12.36], [-4.52, 2.2, 12.36], [-2.08, 1.14, 13.45], [-2.79, 3.91, 13.45], [-1.26, 4.81, 14.27], [-3.61, 2.03, 14.27], [-0.28, 3.34, 14.65], [-4.59, 0.57, 14.65], [-2.92, 2.5, 15.99], [-1.95, 5.27, 15.99], [-4.59, 4.43, 17.33], [-0.28, 1.66, 17.33], [-3.61, 2.97, 17.71], [-1.26, 0.19, 17.71], [-2.79, 1.09, 18.52], [-2.08, 3.86, 18.52], [-4.52, 2.8, 19.62], [-0.35, 0.03, 19.62], [-3.69, 0.92, 20.43], [-1.18, 3.7, 20.43], [-2.71, 5.0, 20.82], [-2.15, 2.23, 20.82], [-0.51, 4.16, 22.16], [-4.36, 1.37, 22.15], [-2.29, 0.19, 23.94], [-2.58, 2.95, 23.91], [-1.09, 4.28, 23.95], [-3.78, 1.51, 23.95], [-0.19, 2.66, 24.72], [-4.67, 5.4, 24.7], [-9.59, 5.12, 7.23], [-5.01, 2.35, 7.22], [-8.66, 3.54, 8.02], [-5.95, 0.77, 8.03], [-7.41, 2.12, 8.01], [-7.2, 4.9, 8.01], [-5.38, 0.87, 9.82], [-9.22, 3.64, 9.82], [-7.02, 2.78, 11.15], [-7.58, 0.01, 11.15], [-6.05, 1.32, 11.55], [-8.55, 4.09, 11.55], [-5.22, 4.97, 12.36], [-9.38, 2.2, 12.36], [-6.95, 1.14, 13.45], [-7.65, 3.91, 13.45], [-6.13, 4.81, 14.27], [-8.48, 2.03, 14.27], [-5.14, 3.34, 14.65], [-9.46, 0.57, 14.65], [-7.79, 2.5, 15.99], [-6.82, 5.27, 15.99], [-9.46, 4.43, 17.33], [-5.14, 1.66, 17.33], [-8.48, 2.97, 17.71], [-6.13, 0.19, 17.71], [-7.65, 1.09, 18.52], [-6.95, 3.86, 18.52], [-9.38, 2.8, 19.62], [-5.22, 0.03, 19.62], [-8.56, 0.93, 20.43], [-6.05, 3.7, 20.43], [-7.58, 5.0, 20.82], [-7.02, 2.23, 20.82], [-5.38, 4.15, 22.15], [-9.22, 1.38, 22.16], [-7.16, 0.18, 23.92], [-7.45, 2.96, 23.95], [-5.96, 4.28, 23.95], [-8.64, 1.51, 23.96], [-5.07, 2.63, 24.7], [-9.55, 5.43, 24.72], [-4.1, 5.03, 48.91], [-2.48, 0.4, 47.37], [-4.1, 5.03, 45.82], [-2.48, 0.41, 42.78], [-4.1, 5.04, 41.24], [-2.48, 0.41, 39.69], [-4.1, 5.03, 36.6], [-2.48, 0.41, 35.05], [-4.1, 5.03, 33.51], [-2.49, 4.13, 30.4], [-4.1, 3.22, 28.84], [-2.45, 4.14, 27.3], [-7.35, 5.03, 48.91], [-5.72, 0.4, 47.37], [-7.35, 5.03, 45.82], [-5.72, 0.41, 42.78], [-7.34, 5.04, 41.24], [-5.72, 0.41, 39.69], [-7.34, 5.03, 36.6], [-5.72, 0.41, 35.05], [-7.34, 5.03, 33.51], [-5.71, 4.14, 30.38], [-7.35, 3.21, 28.87], [-5.75, 4.13, 27.31], [-5.72, 2.25, 48.91], [-4.1, 3.17, 47.37], [-5.72, 2.26, 45.82], [-4.1, 3.18, 42.78], [-5.72, 2.26, 41.24], [-4.1, 3.18, 39.69], [-5.72, 2.26, 36.6], [-4.1, 3.18, 35.05], [-5.72, 2.26, 33.51], [-4.11, 1.37, 30.38], [-5.72, 0.45, 28.83], [-4.07, 1.36, 27.32], [-0.85, 5.03, 48.91], [-8.97, 0.4, 47.37], [-0.86, 5.03, 45.82], [-8.97, 0.41, 42.78], [-0.85, 5.04, 41.24], [-8.97, 0.41, 39.69], [-0.85, 5.03, 36.6], [-8.97, 0.41, 35.05], [-0.85, 5.03, 33.51], [-8.96, 4.13, 30.42], [-0.85, 3.21, 28.87], [-8.96, 4.13, 27.34], [-8.97, 2.25, 48.91], [-7.35, 3.17, 47.37], [-8.97, 2.26, 45.82], [-7.34, 3.18, 42.78], [-8.97, 2.26, 41.24], [-7.34, 3.18, 39.69], [-8.97, 2.26, 36.6], [-7.34, 3.18, 35.05], [-8.97, 2.26, 33.51], [-7.33, 1.36, 30.39], [-8.97, 0.44, 28.87], [-7.37, 1.37, 27.3], [-2.48, 2.25, 48.91], [-0.86, 3.17, 47.37], [-2.48, 2.26, 45.82], [-0.85, 3.18, 42.78], [-2.48, 2.26, 41.24], [-0.85, 3.18, 39.69], [-2.48, 2.26, 36.6], [-0.85, 3.18, 35.05], [-2.48, 2.26, 33.51], [-0.85, 1.36, 30.42], [-2.47, 0.44, 28.87], [-0.86, 1.36, 27.34]], "largest_force_eV_per_A": 0.074}, "notes_on_the_results": {"warnings": ["The joined cell has rearranged, moving an atom of S in MoS₂ by 1.8 Å, and another search could end elsewhere.", "Alone, the slab of MoS₂ has rearranged, moving an atom of S by 1.8 Å, much as in the joined cell. Its bare levels are that slab's, and the work is measured against it."]}, "run_times": ["structure search with the learned potential PET-MAD and D3 (156 atoms): 329 s on 16 vCPUs (AMD EPYC).", "r²SCAN+rVV10 potentials and edges of a bulk crystal in our DFT code, 2 runs (6 to 14 atoms): 5 to 8 s each on 16 vCPUs (Intel Xeon).", "HSE06 band edges of a bulk crystal in our DFT code, 2 runs (6 to 14 atoms): 6 to 19 s each on 16 vCPUs (AMD EPYC, Intel Xeon).", "r²SCAN+rVV10 relaxation of a slab in our DFT code, 3 runs (72 to 156 atoms): 51 to 712 s each on 16 vCPUs (AMD EPYC, Intel Xeon).", "r²SCAN+rVV10 single point of a slab in our DFT code, 3 runs (72 to 156 atoms): 20 to 105 s each on 16 vCPUs (AMD EPYC, Intel Xeon)."]}